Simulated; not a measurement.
{"series": "Selective deposition: Ru(EtCp)₂ [bis(ethylcyclopentadienyl)ruthenium] on a layer of SiMe₃(NEt₂) [(diethylamino)trimethylsilane] on each surface", "what_changes": "the surface", "about": "These values are gathered from the members' own records, and the series may have further members that aren't given here. A pair of members is compared in the methods that have both. The methods disagree on it if two put it in opposite orders, each by more than any stated margin, and it's otherwise too close to tell if one is within that margin. Signs are counted likewise. A percentage is null where the mean size is within the margin. Agreement between methods doesn't show that they're right.", "quantities": [{"quantity": "the whole precursor's adsorption energy on the full layer, in eV", "methods_and_checks": ["Plane-wave PAW DFT on slabs in the DFT code. Learned potentials proposed the structures, r²SCAN+rVV10 converged them, and any other method is a single point on those. Energies have no zero-point terms. Each member has the fastest of its searched reactions, by transition-state theory at 250 °C and 10 Pa, so the sort can change along the series. A product can fall back until its by-product leaves, or until a further step uses it up, which is assumed to take a second. An H atom that splits off an arriving molecule on a metal is assumed not to return. The layer is one packing in a small periodic cell, on an ideal slab, and a missing molecule repeats in every cell. A real layer has a range of gaps, and boundaries and dirt, and can spread aside to make room. A co-reactant can also change it, as by hydrolysing a silane's remaining ligands. So these numbers don't say whether a real film grows. No barrier in a layer has been checked against a measurement. Forty cases on layers were searched again, from another seed and with twice the effort. In r²SCAN+rVV10, 76 bound states moved by 0.06 eV on average (5% of the binding), and three were lower by 0.2 to 0.9 eV. 126 reactions' tops moved by 0.15 eV (13% of their mean distance from the gas's level): 12 were lower by 0.2 to 1.3 eV, and 14 higher by 0.2 to 1.0. So the fastest rate at 250 °C moved over a hundredfold on 17 of 75 faces. Both searches share their potentials and their rules for sites, and can miss the same path. These are calculated steps on ideal slabs, and no forecast of whether or where a film grows, even where the methods agree. A rule that we built on such steps called 22 of 50 published cases of selective deposition rightly (44%), where always saying “no selectivity” gets 25."], "members": [{"member": "amorphous SiO₂ with 4.1 OH per nm²", "r²SCAN+rVV10": -0.61, "rev-vdW-DF2": -0.53, "optB88-vdW": -0.86, "HSE06-D3(BJ)": -0.65, "ωB97M-V": -0.75}, {"member": "bare Ru(0001)", "r²SCAN+rVV10": -0.66, "rev-vdW-DF2": -0.55, "optB88-vdW": -0.81}, {"member": "methylated amorphous SiO₂ (a model of SiOCH), with 2.8 Si–CH₃ and 1.4 OH per nm²", "r²SCAN+rVV10": -0.76, "rev-vdW-DF2": -0.72, "optB88-vdW": -1.08, "HSE06-D3(BJ)": -0.91, "ωB97M-V": -0.87}], "agreement": {"margin": 0.1, "all methods": {"on_each_member's_sign": {"agree": 3, "disagree": 0}, "on_each_pair's_order": {"agree": 1, "disagree": 0, "too_close_to_tell": 2}}, "rev-vdW-DF2 against r²SCAN+rVV10": {"on_each_member's_sign": {"agree": 3, "disagree": 0}, "on_each_pair's_order": {"agree": 1, "disagree": 0, "too_close_to_tell": 2}, "mean_difference": 0.0767, "mean_absolute_difference_as_percent_of_the_mean_size": 11.3, "mean_absolute_difference_in_changes_between_members_as_percent_of_their_mean_size": 46.7}, "optB88-vdW against r²SCAN+rVV10": {"on_each_member's_sign": {"agree": 3, "disagree": 0}, "on_each_pair's_order": {"agree": 1, "disagree": 0, "too_close_to_tell": 2}, "mean_difference": -0.24, "mean_absolute_difference_as_percent_of_the_mean_size": 35.5, "mean_absolute_difference_in_changes_between_members_as_percent_of_their_mean_size": 113.3}, "HSE06-D3(BJ) against r²SCAN+rVV10": {"on_each_member's_sign": {"agree": 2, "disagree": 0}, "on_each_pair's_order": {"agree": 1, "disagree": 0}, "mean_difference": -0.095, "mean_absolute_difference_as_percent_of_the_mean_size": 13.9, "mean_absolute_difference_in_changes_between_members_as_percent_of_their_mean_size": 73.3}, "ωB97M-V against r²SCAN+rVV10": {"on_each_member's_sign": {"agree": 2, "disagree": 0}, "on_each_pair's_order": {"agree": 1, "disagree": 0}, "mean_difference": -0.125, "mean_absolute_difference_as_percent_of_the_mean_size": 18.2, "mean_absolute_difference_in_changes_between_members_as_percent_of_their_mean_size": 20.0}}}, {"quantity": "the energy of the fastest reaction's top on the full layer, from the reactants, in eV", "methods_and_checks": ["Plane-wave PAW DFT on slabs in the DFT code. Learned potentials proposed the structures, r²SCAN+rVV10 converged them, and any other method is a single point on those. Energies have no zero-point terms. Each member has the fastest of its searched reactions, by transition-state theory at 250 °C and 10 Pa, so the sort can change along the series. A product can fall back until its by-product leaves, or until a further step uses it up, which is assumed to take a second. An H atom that splits off an arriving molecule on a metal is assumed not to return. The layer is one packing in a small periodic cell, on an ideal slab, and a missing molecule repeats in every cell. A real layer has a range of gaps, and boundaries and dirt, and can spread aside to make room. A co-reactant can also change it, as by hydrolysing a silane's remaining ligands. So these numbers don't say whether a real film grows. No barrier in a layer has been checked against a measurement. Forty cases on layers were searched again, from another seed and with twice the effort. In r²SCAN+rVV10, 76 bound states moved by 0.06 eV on average (5% of the binding), and three were lower by 0.2 to 0.9 eV. 126 reactions' tops moved by 0.15 eV (13% of their mean distance from the gas's level): 12 were lower by 0.2 to 1.3 eV, and 14 higher by 0.2 to 1.0. So the fastest rate at 250 °C moved over a hundredfold on 17 of 75 faces. Both searches share their potentials and their rules for sites, and can miss the same path. These are calculated steps on ideal slabs, and no forecast of whether or where a film grows, even where the methods agree. A rule that we built on such steps called 22 of 50 published cases of selective deposition rightly (44%), where always saying “no selectivity” gets 25."], "members": [{"member": "amorphous SiO₂ with 4.1 OH per nm²", "note": "O–[C₃H₉Si]* + Ru(EtCp)₂ → O–Ru(EtCp)* + [C₃H₉Si]EtCp, where the inhibitor's group is in square brackets. Its top is a constrained structure, and no saddle.", "r²SCAN+rVV10": 2.21, "rev-vdW-DF2": 2.26, "optB88-vdW": 2.03, "HSE06-D3(BJ)": 2.27, "ωB97M-V": 2.11}, {"member": "bare Ru(0001)", "note": "Ru(EtCp)₂ → C₁₄H₁₇Ru* + H*, by C–H scission. Somewhere on its path inhibitors have moved across the face, with no barrier calculated for that.", "r²SCAN+rVV10": 0.45, "rev-vdW-DF2": 0.73, "optB88-vdW": 0.53}, {"member": "methylated amorphous SiO₂ (a model of SiOCH), with 2.8 Si–CH₃ and 1.4 OH per nm²", "note": "O–H* + Ru(EtCp)₂ → O–Ru(EtCp)* + EtCpH.", "r²SCAN+rVV10": 1.8, "rev-vdW-DF2": 1.83, "optB88-vdW": 1.37, "HSE06-D3(BJ)": 1.91, "ωB97M-V": 2.01}], "agreement": {"margin": 0.1, "all methods": {"on_each_member's_sign": {"agree": 3, "disagree": 0}, "on_each_pair's_order": {"agree": 2, "disagree": 0, "too_close_to_tell": 1}}, "rev-vdW-DF2 against r²SCAN+rVV10": {"on_each_member's_sign": {"agree": 3, "disagree": 0}, "on_each_pair's_order": {"agree": 3, "disagree": 0}, "mean_difference": 0.12, "mean_absolute_difference_as_percent_of_the_mean_size": 8.1, "mean_absolute_difference_in_changes_between_members_as_percent_of_their_mean_size": 14.2}, "optB88-vdW against r²SCAN+rVV10": {"on_each_member's_sign": {"agree": 3, "disagree": 0}, "on_each_pair's_order": {"agree": 3, "disagree": 0}, "mean_difference": -0.177, "mean_absolute_difference_as_percent_of_the_mean_size": 15.5, "mean_absolute_difference_in_changes_between_members_as_percent_of_their_mean_size": 29.0}, "HSE06-D3(BJ) against r²SCAN+rVV10": {"on_each_member's_sign": {"agree": 2, "disagree": 0}, "on_each_pair's_order": {"agree": 1, "disagree": 0}, "mean_difference": 0.085, "mean_absolute_difference_as_percent_of_the_mean_size": 4.2, "mean_absolute_difference_in_changes_between_members_as_percent_of_their_mean_size": 12.2}, "ωB97M-V against r²SCAN+rVV10": {"on_each_member's_sign": {"agree": 2, "disagree": 0}, "on_each_pair's_order": {"agree": 0, "disagree": 0, "too_close_to_tell": 1}, "mean_difference": 0.055, "mean_absolute_difference_as_percent_of_the_mean_size": 7.7, "mean_absolute_difference_in_changes_between_members_as_percent_of_their_mean_size": 75.6}}}, {"quantity": "the whole precursor's adsorption energy on the layer with one molecule missing, in eV", "methods_and_checks": ["Plane-wave PAW DFT on slabs in the DFT code. Learned potentials proposed the structures, r²SCAN+rVV10 converged them, and any other method is a single point on those. Energies have no zero-point terms. Each member has the fastest of its searched reactions, by transition-state theory at 250 °C and 10 Pa, so the sort can change along the series. A product can fall back until its by-product leaves, or until a further step uses it up, which is assumed to take a second. An H atom that splits off an arriving molecule on a metal is assumed not to return. The layer is one packing in a small periodic cell, on an ideal slab, and a missing molecule repeats in every cell. A real layer has a range of gaps, and boundaries and dirt, and can spread aside to make room. A co-reactant can also change it, as by hydrolysing a silane's remaining ligands. So these numbers don't say whether a real film grows. No barrier in a layer has been checked against a measurement. Forty cases on layers were searched again, from another seed and with twice the effort. In r²SCAN+rVV10, 76 bound states moved by 0.06 eV on average (5% of the binding), and three were lower by 0.2 to 0.9 eV. 126 reactions' tops moved by 0.15 eV (13% of their mean distance from the gas's level): 12 were lower by 0.2 to 1.3 eV, and 14 higher by 0.2 to 1.0. So the fastest rate at 250 °C moved over a hundredfold on 17 of 75 faces. Both searches share their potentials and their rules for sites, and can miss the same path. These are calculated steps on ideal slabs, and no forecast of whether or where a film grows, even where the methods agree. A rule that we built on such steps called 22 of 50 published cases of selective deposition rightly (44%), where always saying “no selectivity” gets 25."], "members": [{"member": "amorphous SiO₂ with 4.1 OH per nm²", "r²SCAN+rVV10": -0.82, "rev-vdW-DF2": -0.75, "optB88-vdW": -1.1, "HSE06-D3(BJ)": -0.92, "ωB97M-V": -0.94}, {"member": "bare Ru(0001)", "r²SCAN+rVV10": -2.37, "rev-vdW-DF2": -2.11, "optB88-vdW": -2.33}], "agreement": {"margin": 0.1, "all methods": {"on_each_member's_sign": {"agree": 2, "disagree": 0}, "on_each_pair's_order": {"agree": 1, "disagree": 0}}, "rev-vdW-DF2 against r²SCAN+rVV10": {"on_each_member's_sign": {"agree": 2, "disagree": 0}, "on_each_pair's_order": {"agree": 1, "disagree": 0}, "mean_difference": 0.165, "mean_absolute_difference_as_percent_of_the_mean_size": 10.3, "mean_absolute_difference_in_changes_between_members_as_percent_of_their_mean_size": 12.3}, "optB88-vdW against r²SCAN+rVV10": {"on_each_member's_sign": {"agree": 2, "disagree": 0}, "on_each_pair's_order": {"agree": 1, "disagree": 0}, "mean_difference": -0.12, "mean_absolute_difference_as_percent_of_the_mean_size": 10.0, "mean_absolute_difference_in_changes_between_members_as_percent_of_their_mean_size": 20.6}}}, {"quantity": "the energy of the fastest reaction's top on the layer with one molecule missing, from the reactants, in eV", "methods_and_checks": ["Plane-wave PAW DFT on slabs in the DFT code. Learned potentials proposed the structures, r²SCAN+rVV10 converged them, and any other method is a single point on those. Energies have no zero-point terms. Each member has the fastest of its searched reactions, by transition-state theory at 250 °C and 10 Pa, so the sort can change along the series. A product can fall back until its by-product leaves, or until a further step uses it up, which is assumed to take a second. An H atom that splits off an arriving molecule on a metal is assumed not to return. The layer is one packing in a small periodic cell, on an ideal slab, and a missing molecule repeats in every cell. A real layer has a range of gaps, and boundaries and dirt, and can spread aside to make room. A co-reactant can also change it, as by hydrolysing a silane's remaining ligands. So these numbers don't say whether a real film grows. No barrier in a layer has been checked against a measurement. Forty cases on layers were searched again, from another seed and with twice the effort. In r²SCAN+rVV10, 76 bound states moved by 0.06 eV on average (5% of the binding), and three were lower by 0.2 to 0.9 eV. 126 reactions' tops moved by 0.15 eV (13% of their mean distance from the gas's level): 12 were lower by 0.2 to 1.3 eV, and 14 higher by 0.2 to 1.0. So the fastest rate at 250 °C moved over a hundredfold on 17 of 75 faces. Both searches share their potentials and their rules for sites, and can miss the same path. These are calculated steps on ideal slabs, and no forecast of whether or where a film grows, even where the methods agree. A rule that we built on such steps called 22 of 50 published cases of selective deposition rightly (44%), where always saying “no selectivity” gets 25."], "members": [{"member": "amorphous SiO₂ with 4.1 OH per nm²", "note": "O–H* + Ru(EtCp)₂ → O–Ru(EtCp)* + EtCpH.", "r²SCAN+rVV10": 1.52, "rev-vdW-DF2": 1.63, "optB88-vdW": 1.18, "HSE06-D3(BJ)": 1.75, "ωB97M-V": 1.73}, {"member": "bare Ru(0001)", "note": "Ru(EtCp)₂ → C₁₄H₁₇Ru* + H*, by C–H scission. Somewhere on its path inhibitors have moved across the face, with no barrier calculated for that.", "r²SCAN+rVV10": -1.56, "rev-vdW-DF2": -1.29, "optB88-vdW": -1.35}], "agreement": {"margin": 0.1, "all methods": {"on_each_member's_sign": {"agree": 2, "disagree": 0}, "on_each_pair's_order": {"agree": 1, "disagree": 0}}, "rev-vdW-DF2 against r²SCAN+rVV10": {"on_each_member's_sign": {"agree": 2, "disagree": 0}, "on_each_pair's_order": {"agree": 1, "disagree": 0}, "mean_difference": 0.19, "mean_absolute_difference_as_percent_of_the_mean_size": 12.3, "mean_absolute_difference_in_changes_between_members_as_percent_of_their_mean_size": 5.2}, "optB88-vdW against r²SCAN+rVV10": {"on_each_member's_sign": {"agree": 2, "disagree": 0}, "on_each_pair's_order": {"agree": 1, "disagree": 0}, "mean_difference": -0.065, "mean_absolute_difference_as_percent_of_the_mean_size": 17.9, "mean_absolute_difference_in_changes_between_members_as_percent_of_their_mean_size": 17.9}}}]}